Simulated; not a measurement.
{"material": "P6₃/mmc Zn(0001) on P2₁/m V₂O₅(001)", "family": "metals on semiconductors and insulators", "design": {"substrate": "V2O5", "film": "Zn", "fit": 1}, "method": "One abrupt interface between two stoichiometric slabs in vacuum, at 0 K, with the film strained to the substrate. Indices are on the axes of each space group's standard setting. Each crystal was relaxed beforehand in r²SCAN+rVV10 in VASP. The learned potential PET-MAD ranked its faces and endings, and with D3 chose the arrangement, and but for magnetic metals and some other magnets set the film's thinning and inner displacements and each slab's far face, which DFT holds as they are. r²SCAN+rVV10 in our DFT code (PAW, 480 eV, dipole correction) relaxed up to 6 Å on each side of the interface, and the same atoms of each slab alone, for up to three pairs of endings. The values are those of the pair with the highest work of separation less the cost of its two cuts, which is the potential's less what the bare slabs gain in DFT. Band edges are those of the unstrained bulk crystals in HSE06, plus any spin–orbit shift from r²SCAN in VASP, lined up by the atoms' potentials in each slab's middle, and followed to the interface along any field there.", "check_against_measurements": {"summary": "The barriers were compared with published measurements on 249 pairs, whatever face was measured and with a pair's two barriers related by its measured gap, and were 0.45 eV off for electrons and 0.53 for holes (root mean square), with the largest misses on wide gaps. Their differences between two substrates under one metal beat predicting none, though for electrons only narrowly without the gaps of over 5 eV, but those between two metals on one substrate didn't: they were 0.44 eV off against 0.38, though 70% of those measured at 0.2 eV or more had the right sign. The works were compared with those of 62 pairs, mostly from liquid drops on ceramics or glass and then raised by 28% (the median by which the solid metals' calculated surface energies exceed their liquids' measured surface tensions), and were 0.76 J/m² too high on average, most of all on nitrides, SiC and diamond, and their differences were worse than predicting none (1.04 against 0.54 J/m²). The dipole is unchecked. Where two metals' barriers were calculated to differ by 0.65 eV or more, the measured difference was typically a third of that, so a ranking of metals is the calculation's, and may not hold in real contacts. The 25 electron barriers that were calculated at 0.6 eV or less, with 1.5 eV or more for holes, were 0.5 eV too low on average. About a fifth of the library was added after this comparison: most of its magnets, ordered alloys and semimetals, every crystal of over 24 atoms, and those with Pr, Nd or a noble gas. Eleven electron barriers with those metals, seven of them Cr's, were then 0.77 eV off, or 0.43 without Cr on BN, which was 2.2 eV too low. Three more were stopped unfinished.", "properties": {"electron barrier": {"bar": "missed, with an error in a change of substrate of 0.63 eV, against a bar of 0.40 and 1.31 for predicting no change", "least_change_taken_as_resolved": "0.65 eV"}, "hole barrier": {"bar": "missed, with an error in a change of substrate of 0.80 eV, against a bar of 0.40 and 1.71 for predicting no change", "least_change_taken_as_resolved": "0.8 eV"}}, "failed": {"a barrier's change between two metals on one substrate": "an error of 0.44 eV, against a bar of 0.40 and 0.38 for predicting no change", "work of separation": "an error in a change of 1.04 J/m², against a bar of 0.45 and 0.54 for predicting no change"}}, "warnings": ["Nothing tests how far the two crystals would react in time, or whether this interface could be grown. Other faces, endings or oxygen contents can give very different values."], "caution": "Some of these results are doubtful; see the notes after them.", "substrate": {"formula": "V2O5", "space_group": "P2_1/m", "lattice_lengths_A": [6.248, 3.549, 6.996], "face": "(001)", "cells_in_the_ending": 1, "outer_planes_before_relaxing": "O, VO at 1.5 Å, O₂ at 2.2 Å, V at 2.8 Å", "on_the_relaxed_bare_face": "each element's outermost atom lies at a depth of 0.0 Å for O and 1.5 Å for V", "hse06_gap_eV": 2.83, "r2scan_rvv10_gap_without_spin_orbit_coupling_eV": 1.75, "spin_orbit_coupling_included": false, "bare_ionisation_energy_eV": 9.77, "bare_electron_affinity_eV": 6.94}, "film": {"formula": "Zn", "space_group": "P6_3/mmc", "lattice_lengths_A": [2.628, 2.628, 4.727], "face": "(0001)", "cells_in_the_ending": 1, "outer_planes_before_relaxing": "Zn, Zn at 2.4 Å", "note": "The lattice lengths are the unstrained crystal's, and the bare levels the strained film's.", "bare_work_function_eV": 4.43}, "fit": "7 cells of Zn(0001) on 2 of V₂O₅(001), with [1-540] along [010], in 44.4 Å² and 119 atoms; the film is strained by +3.8% and +2.1% in the plane and −6.4% along its normal", "values": {"electron_barrier_eV": 0.3, "hole_barrier_eV": 2.54, "work_of_separation_J_per_m2": 0.96, "shortest_distance_across_A": 1.95, "interface_dipole_eV": -2.8}, "standard_errors": {"electron_barrier_eV": 0.2, "hole_barrier_eV": 0.2, "interface_dipole_eV": 0.2}, "definitions": {"electron_barrier_eV": "The substrate's conduction edge less the Fermi level.", "hole_barrier_eV": "The Fermi level less the substrate's valence edge.", "work_of_separation_J_per_m2": "The energy to part the interface into two relaxed slabs, with the film still strained.", "shortest_distance_across_A": "The shortest distance between an atom of the substrate and one of the film.", "interface_dipole_eV": "How far joining raises the film's levels against the substrate's, from where a common vacuum level puts them.", "standard_errors": "Rough allowances for tied endings, a field in a slab, charge in r²SCAN's bands or a semimetal's gap on the k-mesh. They aren't statistical, and leave out the method's own error."}, "search": ["the learned potential PET-MAD, with D3's dispersion, relaxed 32 placings, and has a work of separation of 1.16 J/m² for this one", "V₂O₅ ends, before relaxing and in one cell of its face, in O, VO at 1.5 Å, O₂ at 2.2 Å, V at 2.8 Å", "Zn ends, before relaxing and in one cell of its face, in Zn, Zn at 2.4 Å"], "other_endings": [], "bonding": "shortest distance across 1.95 Å (Zn–O, the film's atom first); contacts within 1.17 times their covalent radii and 0.7 Å of both atoms' shortest: Zn–O 15.8 per nm² at 1.95–2.09 Å", "structure": {"cell_A": [[-7.098, 0.0, 0.0], [-3.549, -6.248, 0.0], [0.0, 0.0, 44.8]], "symbols": "O O V O O V O O V O O V O O O O V O O V O O V O O V O O O O V O O V O O V O O V O O O O V O O V O O V O O V O O O O V O O V O O V O O V O O O O V O O V O O V O O V O O Zn Zn Zn Zn Zn Zn Zn Zn Zn Zn Zn Zn Zn Zn Zn Zn Zn Zn Zn Zn Zn Zn Zn Zn Zn Zn Zn Zn Zn Zn Zn Zn Zn Zn Zn", "substrate_atoms": 84, "positions_from_the_learned_potential_A": [[-4.43, -4.37, 6.74], [-4.44, -0.36, 8.12], [-4.43, -4.76, 8.24], [-6.21, -4.74, 8.86], [-4.44, -2.87, 8.99], [-4.44, -1.34, 9.54], [-6.21, -1.04, 10.0], [-4.44, -5.43, 10.48], [-6.21, -5.11, 10.93], [-6.21, -3.58, 11.46], [-4.44, -1.72, 11.63], [-6.21, -1.68, 12.24], [-6.21, -6.1, 12.36], [-4.44, -4.3, 13.73], [-6.21, -2.1, 13.74], [-4.44, -0.3, 15.11], [-4.44, -4.69, 15.26], [-6.21, -4.69, 15.86], [-4.44, -2.82, 16.01], [-4.44, -1.27, 16.54], [-6.21, -0.96, 17.01], [-4.44, -5.4, 17.46], [-6.21, -5.09, 17.93], [-6.21, -3.54, 18.46], [-4.44, -1.67, 18.61], [-6.21, -1.67, 19.21], [-6.21, -6.06, 19.36], [-4.44, -4.26, 20.73], [-6.21, -2.06, 20.74], [-4.44, -0.25, 22.19], [-4.44, -4.58, 22.25], [-6.21, -4.67, 22.86], [-4.45, -2.79, 23.01], [-4.44, -1.24, 23.54], [-6.24, -0.98, 24.1], [-4.43, -5.43, 24.44], [-6.2, -5.07, 24.88], [-6.14, -3.54, 25.52], [-4.43, -1.58, 25.57], [-6.19, -1.73, 26.08], [-6.16, -6.05, 26.35], [-5.9, -2.0, 27.81], [-7.98, -4.37, 6.74], [-0.89, -0.36, 8.12], [-7.98, -4.76, 8.24], [-9.76, -4.74, 8.86], [-7.99, -2.87, 8.99], [-0.89, -1.34, 9.54], [-2.66, -1.04, 10.0], [-7.99, -5.43, 10.48], [-9.76, -5.11, 10.93], [-2.66, -3.58, 11.46], [-7.99, -1.72, 11.63], [-2.66, -1.68, 12.24], [-9.76, -6.1, 12.36], [-7.99, -4.3, 13.73], [-2.66, -2.1, 13.74], [-0.89, -0.3, 15.11], [-7.99, -4.69, 15.26], [-9.76, -4.69, 15.86], [-7.99, -2.82, 16.01], [-0.89, -1.27, 16.54], [-2.66, -0.96, 17.01], [-7.99, -5.4, 17.46], [-9.76, -5.09, 17.93], [-2.66, -3.54, 18.46], [-7.99, -1.67, 18.61], [-2.66, -1.67, 19.21], [-9.76, -6.06, 19.36], [-7.99, -4.26, 20.73], [-2.66, -2.06, 20.74], [-0.88, -0.28, 22.05], [-7.99, -4.57, 22.25], [-2.66, -4.65, 22.87], [-7.96, -2.77, 23.02], [-0.88, -1.18, 23.43], [-2.62, -1.03, 24.08], [-7.99, -5.33, 24.55], [-9.77, -5.09, 24.89], [-2.73, -3.56, 25.58], [-7.98, -1.76, 25.89], [-2.66, -1.74, 26.04], [-9.82, -6.06, 26.42], [-2.87, -1.82, 27.88], [-2.59, -3.18, 38.06], [-3.1, -1.69, 35.77], [-2.59, -3.18, 33.57], [-3.08, -1.65, 31.37], [-2.53, -3.26, 29.21], [-2.09, -0.5, 38.06], [-6.14, -5.26, 35.77], [-2.08, -0.5, 33.57], [-6.19, -5.28, 31.45], [-5.61, -6.22, 28.24], [-7.16, -2.28, 38.06], [-0.56, -0.79, 35.77], [-7.15, -2.29, 33.57], [-0.69, -0.56, 30.68], [-7.15, -2.5, 29.2], [-10.2, -5.85, 38.06], [-3.61, -4.37, 35.77], [-10.19, -5.86, 33.57], [-3.55, -4.4, 31.48], [-10.12, -5.47, 28.22], [-4.62, -1.39, 38.06], [-8.68, -6.15, 35.77], [-4.62, -1.39, 33.57], [-8.77, -6.21, 31.26], [-4.52, -1.16, 28.97], [-7.66, -4.96, 38.06], [-8.17, -3.47, 35.77], [-7.66, -4.96, 33.57], [-8.17, -3.39, 31.41], [-7.69, -4.94, 29.24], [-5.13, -4.07, 38.06], [-5.63, -2.58, 35.77], [-5.12, -4.07, 33.57], [-5.62, -2.53, 31.37], [-4.99, -4.21, 29.4]], "relaxed_positions_A": [[-4.43, -4.37, 6.74], [-4.44, -0.36, 8.12], [-4.43, -4.76, 8.24], [-6.21, -4.74, 8.86], [-4.44, -2.87, 8.99], [-4.44, -1.34, 9.54], [-6.21, -1.04, 10.0], [-4.44, -5.43, 10.48], [-6.21, -5.11, 10.93], [-6.21, -3.58, 11.46], [-4.44, -1.72, 11.63], [-6.21, -1.68, 12.24], [-6.21, -6.1, 12.36], [-4.44, -4.3, 13.73], [-6.21, -2.1, 13.74], [-4.44, -0.3, 15.11], [-4.44, -4.69, 15.26], [-6.21, -4.69, 15.86], [-4.44, -2.82, 16.01], [-4.44, -1.27, 16.54], [-6.21, -0.96, 17.01], [-4.44, -5.4, 17.46], [-6.21, -5.09, 17.93], [-6.21, -3.54, 18.46], [-4.44, -1.67, 18.61], [-6.21, -1.67, 19.21], [-6.21, -6.06, 19.36], [-4.44, -4.26, 20.73], [-6.21, -2.06, 20.74], [-4.46, -0.25, 22.18], [-4.44, -4.58, 22.25], [-6.21, -4.69, 22.87], [-4.46, -2.79, 22.99], [-4.44, -1.24, 23.54], [-6.24, -0.98, 24.12], [-4.44, -5.43, 24.47], [-6.21, -5.07, 24.88], [-6.17, -3.56, 25.54], [-4.44, -1.63, 25.57], [-6.2, -1.71, 26.09], [-6.18, -6.07, 26.35], [-5.93, -1.97, 27.8], [-7.98, -4.37, 6.74], [-0.89, -0.36, 8.12], [-7.98, -4.76, 8.24], [-9.76, -4.74, 8.86], [-7.99, -2.87, 8.99], [-0.89, -1.34, 9.54], [-2.66, -1.04, 10.0], [-7.99, -5.43, 10.48], [-9.76, -5.11, 10.93], [-2.66, -3.58, 11.46], [-7.99, -1.72, 11.63], [-2.66, -1.68, 12.24], [-9.76, -6.1, 12.36], [-7.99, -4.3, 13.73], [-2.66, -2.1, 13.74], [-0.89, -0.3, 15.11], [-7.99, -4.69, 15.26], [-9.76, -4.69, 15.86], [-7.99, -2.82, 16.01], [-0.89, -1.27, 16.54], [-2.66, -0.96, 17.01], [-7.99, -5.4, 17.46], [-9.76, -5.09, 17.93], [-2.66, -3.54, 18.46], [-7.99, -1.67, 18.61], [-2.66, -1.67, 19.21], [-9.76, -6.06, 19.36], [-7.99, -4.26, 20.73], [-2.66, -2.06, 20.74], [-0.87, -0.28, 22.09], [-7.99, -4.57, 22.25], [-2.67, -4.64, 22.89], [-7.96, -2.78, 23.0], [-0.89, -1.2, 23.47], [-2.64, -1.03, 24.08], [-7.99, -5.37, 24.54], [-9.78, -5.08, 24.88], [-2.73, -3.57, 25.59], [-7.99, -1.75, 25.81], [-2.68, -1.73, 26.05], [-9.81, -6.07, 26.42], [-2.87, -1.81, 27.89], [-2.57, -3.18, 38.07], [-3.08, -1.69, 35.79], [-2.57, -3.18, 33.59], [-3.04, -1.67, 31.38], [-2.52, -3.27, 29.22], [-2.06, -0.5, 38.07], [-6.12, -5.26, 35.79], [-2.06, -0.5, 33.59], [-6.15, -5.29, 31.44], [-5.61, -6.2, 28.24], [-7.13, -2.29, 38.07], [-0.54, -0.8, 35.79], [-7.13, -2.29, 33.59], [-0.62, -0.6, 30.81], [-7.15, -2.47, 29.24], [-10.18, -5.86, 38.07], [-3.59, -4.37, 35.79], [-10.17, -5.86, 33.59], [-3.55, -4.38, 31.48], [-10.13, -5.5, 28.25], [-4.6, -1.39, 38.07], [-8.66, -6.15, 35.79], [-4.6, -1.4, 33.59], [-8.69, -6.17, 31.3], [-4.52, -1.15, 28.99], [-7.64, -4.96, 38.07], [-8.15, -3.48, 35.79], [-7.64, -4.97, 33.59], [-8.15, -3.45, 31.44], [-7.66, -4.92, 29.19], [-5.11, -4.07, 38.07], [-5.61, -2.58, 35.79], [-5.1, -4.08, 33.59], [-5.6, -2.52, 31.36], [-4.99, -4.19, 29.38]], "largest_force_eV_per_A": 0.07}, "notes_on_the_results": {"known_limit": "Against measurements of liquid metals on crystals with a gap, this method's works of separation did worse than predicting no change. They are those of ideal, clean faces, and can be many times the measured ones, above all on diamond, SiC and nitrides. ", "warnings": ["The Fermi level has reached r²SCAN's own conduction band, whose carriers hold it back, so the barriers are less sure. The edges are read just behind the relaxed atoms."]}, "run_times": ["structure search with the learned potential PET-MAD and D3 (119 atoms): 320 s on 16 vCPUs (AMD EPYC).", "r²SCAN+rVV10 potentials and edges of a bulk crystal in our DFT code (14 atoms): 6 s on 16 vCPUs (AMD EPYC).", "HSE06 band edges of a bulk crystal in our DFT code (14 atoms): 11 s on 16 vCPUs (AMD EPYC).", "r²SCAN+rVV10 relaxation of a slab in our DFT code, 3 runs (35 to 119 atoms): 30 to 537 s each on 16 vCPUs (AMD EPYC, Intel Xeon).", "r²SCAN+rVV10 single point of a slab in our DFT code, 3 runs (35 to 119 atoms): 16 to 278 s each on 16 vCPUs (AMD EPYC)."]}